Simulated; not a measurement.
{"material": "P4₂/nmc HgI₂(001) on C2/m GaTe(20-1)", "family": "junctions of semiconductors and insulators", "design": {"substrate": "GaTe", "film": "HgI2", "fit": 1}, "method": "One abrupt interface between two stoichiometric slabs in vacuum, at 0 K, with the film strained to the substrate. Each crystal was relaxed beforehand in r²SCAN+rVV10 in VASP. The learned potential PET-MAD ranked its faces and endings, and with D3 chose the arrangement, and but for a ferromagnet set the film's thinning and inner displacements and each slab's far face, which DFT holds as they are. r²SCAN+rVV10 in our DFT code (PAW, 480 eV, dipole correction) relaxed up to 6 Å on each side of the interface, and the same atoms of each slab alone, for up to three pairs of endings. The values are those of the pair with the highest work of separation less what its two cuts cost in the potential. Band edges are those of the unstrained bulk crystals in HSE06, plus any spin–orbit shift from r²SCAN in VASP, lined up by the atoms' potentials in each slab's middle, and followed to the interface along any field there.", "check_against_measurements": {"summary": "The valence offsets were compared with published measurements on 103 pairs, whatever face was measured, and the conduction offsets on 40, many of them derived from measured gaps. They were 0.91 and 0.93 eV off (root mean square). Half of the valence offsets were within 0.38 eV, but 19 missed by over 1 eV, and the worst by 3.9 eV. Sorted afterwards, those with a face that is said to be made neutral by a partly filled plane, or with a warning of a field, did no better than predicting no change, and those with a gap of over 6 eV were about 1.2 eV off. The work and the dipole are unchecked. About a fifth of the library was added after this comparison: most of its magnets, ordered alloys and semimetals, every crystal of over 24 atoms, and those with Pr, Nd or a noble gas.", "properties": {"valence offset": {"bar": "missed, with a mean error in a change of 0.92 eV, against a bar of 0.35 and 1.76 for predicting no change", "least_change_taken_as_resolved": "0.95 eV"}, "conduction offset": {"bar": "missed, with a mean error in a change of 0.70 eV, against a bar of 0.35 and 1.42 for predicting no change", "least_change_taken_as_resolved": "0.95 eV"}}}, "known_limit": "Our DFT code often warns that a k-mesh, which is shifted off Γ, lacks the crystal's symmetry. For 107 bulk crystals with that warning, the HSE06 gaps were within 0.1 eV of VASP's. Its effect on the slabs is untested.", "warnings": ["Nothing tests whether the two crystals would react, or whether this interface could be grown. Other faces, endings or oxygen contents can give very different values."], "substrate": {"formula": "GaTe", "space_group": "C2/m", "lattice_lengths_A": [17.613, 4.071, 10.493], "face": "(20-1)", "cells_in_the_ending": 1, "outer_planes_before_relaxing": "Te, Te₂ at 0.8 Å, Ga₂ at 1.5 Å, Ga at 2.4 Å", "hse06_gap_eV": 1.65, "spin_orbit_coupling_included": true, "bare_ionisation_energy_eV": 5.04, "bare_electron_affinity_eV": 3.39}, "film": {"formula": "HgI2", "space_group": "P4_2/nmc", "lattice_lengths_A": [4.403, 4.403, 12.571], "face": "(001)", "cells_in_the_ending": 1, "outer_planes_before_relaxing": "I, Hg at 1.8 Å", "hse06_gap_eV": 1.77, "spin_orbit_coupling_included": true, "bare_ionisation_energy_eV": 6.21, "bare_electron_affinity_eV": 4.44}, "fit": "8 cells of HgI₂(001) on 3 of GaTe(20-1), with [1-10] along [010], in 144.6 Å² and 204 atoms; the film is strained by −1.9% and −4.9% in the plane and +4.3% along its normal", "values": {"valence_offset_eV": -1.14, "conduction_offset_eV": -1.02, "work_of_separation_J_per_m2": 0.16, "shortest_distance_across_A": 3.69, "interface_dipole_eV": 0.03, "alignment": "staggered (type II), with the lower conduction edge in HgI₂ and the higher valence edge in GaTe"}, "standard_errors": {}, "definitions": {"valence_offset_eV": "The film's valence edge less the substrate's.", "conduction_offset_eV": "The film's conduction edge less the substrate's.", "work_of_separation_J_per_m2": "The energy to part the interface into two relaxed slabs, with the film still strained.", "shortest_distance_across_A": "The shortest distance between an atom of the substrate and one of the film.", "interface_dipole_eV": "How far joining raises the film's levels against the substrate's, from where a common vacuum level puts them."}, "search": ["the learned potential PET-MAD, with D3's dispersion, relaxed 32 placings, and has a work of separation of 0.18 J/m² for this one", "GaTe ends, before relaxing and in one cell of its face, in Te, Te₂ at 0.8 Å, Ga₂ at 1.5 Å, Ga at 2.4 Å", "HgI₂ ends, before relaxing and in one cell of its face, in I, Hg at 1.8 Å"], "other_endings": [], "bonding": "shortest distance across 3.69 Å (I–Te, the film's atom first); contacts within 1.17 times their covalent radii and 0.7 Å of both atoms' shortest: none", "structure": {"cell_A": [[-12.214, 0.0, 0.0], [-6.107, -11.842, 0.0], [0.0, 0.0, 60.48]], "symbols": "Te Te Te Ga Ga Ga Ga Ga Ga Te Te Te Te Te Te Ga Ga Ga Ga Ga Ga Te Te Te Te Te Te Ga Ga Ga Ga Ga Ga Te Te Te Te Te Te Ga Ga Ga Ga Ga Ga Te Te Te Te Te Te Ga Ga Ga Ga Ga Ga Te Te Te Te Te Te Ga Ga Ga Ga Ga Ga Te Te Te Te Te Te Ga Ga Ga Ga Ga Ga Te Te Te Te Te Te Ga Ga Ga Ga Ga Ga Te Te Te Te Te Te Ga Ga Ga Ga Ga Ga Te Te Te I Hg I I Hg I I Hg I I Hg I I Hg I I Hg I I Hg I I Hg I I Hg I I Hg I I Hg I I Hg I I Hg I I Hg I I Hg I I Hg I I Hg I I Hg I I Hg I I Hg I I Hg I I Hg I I Hg I I Hg I I Hg I I Hg I I Hg I I Hg I I Hg I I Hg I I Hg I I Hg I", "substrate_atoms": 108, "positions_from_the_learned_potential_A": [[-10.18, -2.72, 6.88], [-10.18, -10.89, 7.6], [-12.22, -6.37, 7.71], [-12.22, -1.63, 8.23], [-10.18, -4.82, 8.49], [-12.22, -10.27, 9.23], [-12.21, -7.94, 9.9], [-12.21, -1.55, 10.64], [-10.18, -4.72, 10.91], [-10.18, -0.01, 11.41], [-10.18, -7.31, 11.53], [-12.21, -3.64, 12.26], [-10.18, -10.0, 14.42], [-12.21, -6.33, 15.15], [-10.18, -1.79, 15.27], [-12.21, -8.92, 15.76], [-12.21, -0.24, 16.04], [-10.18, -5.72, 16.78], [-10.18, -3.38, 17.44], [-12.21, -8.85, 18.18], [-12.21, -0.17, 18.46], [-10.18, -7.3, 18.95], [-12.21, -2.76, 19.07], [-12.21, -10.94, 19.8], [-12.21, -5.45, 21.96], [-10.18, -1.78, 22.69], [-10.2, -9.11, 22.75], [-10.18, -4.37, 23.31], [-12.21, -7.56, 23.57], [-12.21, -1.17, 24.32], [-10.19, -10.67, 24.95], [-10.16, -4.26, 25.72], [-12.21, -7.48, 25.99], [-12.21, -2.73, 26.52], [-12.2, -10.07, 26.6], [-10.13, -6.4, 27.26], [-6.11, -2.72, 6.88], [-6.11, -10.89, 7.6], [-8.14, -6.37, 7.71], [-8.15, -1.63, 8.23], [-6.11, -4.82, 8.49], [-8.15, -10.27, 9.23], [-8.14, -7.94, 9.9], [-8.14, -1.55, 10.64], [-6.11, -4.72, 10.91], [-6.11, -0.01, 11.41], [-6.11, -7.31, 11.53], [-8.14, -3.64, 12.26], [-6.11, -10.0, 14.42], [-8.14, -6.33, 15.15], [-6.11, -1.79, 15.27], [-8.14, -8.92, 15.76], [-8.14, -0.24, 16.04], [-6.11, -5.72, 16.78], [-6.11, -3.38, 17.44], [-8.14, -8.85, 18.18], [-8.14, -0.17, 18.46], [-6.11, -7.3, 18.95], [-8.14, -2.76, 19.07], [-8.14, -10.94, 19.8], [-8.14, -5.45, 21.96], [-6.11, -1.78, 22.69], [-6.08, -9.11, 22.75], [-6.11, -4.37, 23.31], [-8.14, -7.59, 23.51], [-8.14, -1.15, 24.32], [-6.1, -10.67, 24.95], [-6.11, -4.26, 25.72], [-8.14, -7.5, 25.91], [-8.14, -2.7, 26.51], [-8.15, -10.08, 26.56], [-6.14, -6.41, 27.27], [-2.04, -2.72, 6.88], [-14.25, -10.89, 7.6], [-4.07, -6.37, 7.71], [-4.07, -1.63, 8.23], [-14.26, -4.82, 8.49], [-16.29, -10.27, 9.23], [-16.29, -7.94, 9.9], [-4.07, -1.55, 10.64], [-14.25, -4.72, 10.91], [-2.04, -0.01, 11.41], [-14.25, -7.31, 11.53], [-4.07, -3.64, 12.26], [-14.25, -10.0, 14.42], [-4.07, -6.33, 15.15], [-2.04, -1.79, 15.27], [-16.28, -8.92, 15.76], [-4.07, -0.24, 16.04], [-14.25, -5.72, 16.78], [-2.04, -3.38, 17.44], [-16.28, -8.85, 18.18], [-4.07, -0.17, 18.46], [-14.25, -7.3, 18.95], [-4.07, -2.76, 19.07], [-16.28, -10.94, 19.8], [-4.07, -5.45, 21.96], [-2.04, -1.78, 22.69], [-14.25, -9.09, 22.78], [-14.25, -4.38, 23.32], [-4.07, -7.56, 23.57], [-4.07, -1.17, 24.32], [-14.25, -10.66, 24.97], [-14.25, -4.28, 25.75], [-4.07, -7.48, 25.99], [-4.07, -2.73, 26.52], [-16.29, -10.07, 26.6], [-14.25, -6.4, 27.34], [-5.06, -3.44, 53.6], [-6.58, -4.93, 51.75], [-8.09, -3.44, 49.91], [-5.05, -3.44, 47.13], [-6.6, -1.98, 45.28], [-8.12, -3.46, 43.44], [-5.07, -3.45, 40.58], [-6.59, -4.94, 38.73], [-8.11, -3.45, 36.88], [-5.1, -3.39, 34.07], [-6.49, -1.93, 32.08], [-8.01, -3.66, 30.39], [-8.12, -0.48, 53.6], [-9.63, -1.97, 51.75], [-11.15, -0.48, 49.91], [-8.1, -0.48, 47.13], [-15.76, -10.86, 45.28], [-11.17, -0.5, 43.44], [-8.13, -0.49, 40.58], [-9.64, -1.98, 38.73], [-11.16, -0.49, 36.88], [-8.14, -0.56, 33.91], [-15.77, -10.83, 32.13], [-11.11, -0.45, 30.17], [-5.06, -9.36, 53.6], [-6.58, -10.85, 51.75], [-8.09, -9.36, 49.91], [-5.05, -9.37, 47.13], [-6.6, -7.9, 45.28], [-8.12, -9.38, 43.44], [-5.07, -9.37, 40.58], [-6.59, -10.86, 38.73], [-8.11, -9.37, 36.88], [-5.04, -9.47, 34.07], [-6.48, -7.71, 32.4], [-8.06, -9.06, 30.42], [-8.12, -6.4, 53.6], [-9.63, -7.89, 51.75], [-11.15, -6.4, 49.91], [-8.1, -6.4, 47.13], [-9.65, -4.94, 45.28], [-11.17, -6.42, 43.44], [-8.13, -6.41, 40.58], [-9.64, -7.9, 38.73], [-11.16, -6.41, 36.88], [-8.15, -6.42, 34.21], [-9.61, -4.89, 32.35], [-11.4, -6.34, 30.71], [-11.17, -3.44, 53.6], [-12.69, -4.93, 51.75], [-1.99, -3.44, 49.91], [-11.16, -3.44, 47.13], [-12.7, -1.98, 45.28], [-2.01, -3.46, 43.44], [-11.18, -3.45, 40.58], [-12.7, -4.94, 38.73], [-2.0, -3.45, 36.88], [-11.22, -3.37, 34.07], [-12.55, -1.82, 32.14], [-1.97, -3.34, 30.34], [-2.01, -0.48, 53.6], [-3.53, -1.97, 51.75], [-5.04, -0.48, 49.91], [-2.0, -0.48, 47.13], [-9.65, -10.86, 45.28], [-5.06, -0.5, 43.44], [-2.02, -0.49, 40.58], [-3.53, -1.98, 38.73], [-5.05, -0.49, 36.88], [-2.03, -0.46, 33.93], [-9.6, -10.71, 32.1], [-4.98, -0.45, 30.24], [-11.17, -9.36, 53.6], [-12.69, -10.85, 51.75], [-14.2, -9.36, 49.91], [-11.16, -9.37, 47.13], [-12.7, -7.9, 45.28], [-14.22, -9.38, 43.44], [-11.18, -9.37, 40.58], [-12.7, -10.86, 38.73], [-14.21, -9.37, 36.88], [-11.17, -9.5, 34.1], [-12.87, -7.99, 32.48], [-14.1, -9.41, 30.36], [-14.22, -6.4, 53.6], [-15.74, -7.89, 51.75], [-5.04, -6.4, 49.91], [-14.21, -6.4, 47.13], [-3.54, -4.94, 45.28], [-5.06, -6.42, 43.44], [-14.23, -6.41, 40.58], [-15.75, -7.9, 38.73], [-5.05, -6.41, 36.88], [-14.26, -6.4, 34.29], [-3.24, -4.67, 32.43], [-4.69, -6.44, 30.68]], "relaxed_positions_A": [[-10.18, -2.72, 6.88], [-10.18, -10.89, 7.6], [-12.22, -6.37, 7.71], [-12.22, -1.63, 8.23], [-10.18, -4.82, 8.49], [-12.22, -10.27, 9.23], [-12.21, -7.94, 9.9], [-12.21, -1.55, 10.64], [-10.18, -4.72, 10.91], [-10.18, -0.01, 11.41], [-10.18, -7.31, 11.53], [-12.21, -3.64, 12.26], [-10.18, -10.0, 14.42], [-12.21, -6.33, 15.15], [-10.18, -1.79, 15.27], [-12.21, -8.92, 15.76], [-12.21, -0.24, 16.04], [-10.18, -5.72, 16.78], [-10.18, -3.38, 17.44], [-12.21, -8.85, 18.18], [-12.21, -0.17, 18.46], [-10.18, -7.3, 18.95], [-12.21, -2.76, 19.07], [-12.21, -10.94, 19.8], [-12.21, -5.45, 21.96], [-10.18, -1.78, 22.69], [-10.2, -9.11, 22.77], [-10.18, -4.37, 23.29], [-12.21, -7.55, 23.57], [-12.21, -1.18, 24.32], [-10.19, -10.68, 24.95], [-10.17, -4.27, 25.71], [-12.21, -7.48, 25.99], [-12.21, -2.75, 26.52], [-12.2, -10.07, 26.6], [-10.13, -6.41, 27.26], [-6.11, -2.72, 6.88], [-6.11, -10.89, 7.6], [-8.14, -6.37, 7.71], [-8.15, -1.63, 8.23], [-6.11, -4.82, 8.49], [-8.15, -10.27, 9.23], [-8.14, -7.94, 9.9], [-8.14, -1.55, 10.64], [-6.11, -4.72, 10.91], [-6.11, -0.01, 11.41], [-6.11, -7.31, 11.53], [-8.14, -3.64, 12.26], [-6.11, -10.0, 14.42], [-8.14, -6.33, 15.15], [-6.11, -1.79, 15.27], [-8.14, -8.92, 15.76], [-8.14, -0.24, 16.04], [-6.11, -5.72, 16.78], [-6.11, -3.38, 17.44], [-8.14, -8.85, 18.18], [-8.14, -0.17, 18.46], [-6.11, -7.3, 18.95], [-8.14, -2.76, 19.07], [-8.14, -10.94, 19.8], [-8.14, -5.45, 21.96], [-6.11, -1.78, 22.69], [-6.08, -9.11, 22.77], [-6.11, -4.37, 23.3], [-8.14, -7.59, 23.5], [-8.14, -1.16, 24.31], [-6.1, -10.68, 24.96], [-6.12, -4.28, 25.71], [-8.14, -7.52, 25.9], [-8.14, -2.72, 26.5], [-8.15, -10.1, 26.56], [-6.15, -6.42, 27.26], [-2.04, -2.72, 6.88], [-14.25, -10.89, 7.6], [-4.07, -6.37, 7.71], [-4.07, -1.63, 8.23], [-14.26, -4.82, 8.49], [-16.29, -10.27, 9.23], [-16.29, -7.94, 9.9], [-4.07, -1.55, 10.64], [-14.25, -4.72, 10.91], [-2.04, -0.01, 11.41], [-14.25, -7.31, 11.53], [-4.07, -3.64, 12.26], [-14.25, -10.0, 14.42], [-4.07, -6.33, 15.15], [-2.04, -1.79, 15.27], [-16.28, -8.92, 15.76], [-4.07, -0.24, 16.04], [-14.25, -5.72, 16.78], [-2.04, -3.38, 17.44], [-16.28, -8.85, 18.18], [-4.07, -0.17, 18.46], [-14.25, -7.3, 18.95], [-4.07, -2.76, 19.07], [-16.28, -10.94, 19.8], [-4.07, -5.45, 21.96], [-2.04, -1.78, 22.69], [-14.25, -9.09, 22.8], [-14.25, -4.38, 23.31], [-4.07, -7.55, 23.57], [-4.08, -1.18, 24.32], [-14.25, -10.67, 24.98], [-14.25, -4.3, 25.74], [-4.07, -7.48, 25.99], [-4.07, -2.75, 26.52], [-16.29, -10.07, 26.61], [-14.25, -6.4, 27.35], [-5.07, -3.44, 53.68], [-6.59, -4.94, 51.83], [-8.1, -3.45, 49.99], [-5.06, -3.45, 47.21], [-6.61, -1.99, 45.36], [-8.13, -3.46, 43.51], [-5.08, -3.45, 40.65], [-6.6, -4.95, 38.8], [-8.12, -3.45, 36.96], [-5.08, -3.37, 34.08], [-6.49, -1.93, 32.09], [-8.01, -3.65, 30.41], [-8.12, -0.48, 53.68], [-9.64, -1.98, 51.83], [-11.16, -0.48, 49.99], [-8.11, -0.49, 47.21], [-15.77, -10.87, 45.36], [-11.18, -0.5, 43.51], [-8.14, -0.49, 40.65], [-9.65, -1.99, 38.8], [-11.17, -0.49, 36.96], [-8.13, -0.55, 33.92], [-15.79, -10.83, 32.13], [-11.11, -0.45, 30.19], [-5.07, -9.37, 53.68], [-6.59, -10.86, 51.83], [-8.1, -9.37, 49.99], [-5.06, -9.37, 47.21], [-6.61, -7.91, 45.36], [-8.13, -9.38, 43.51], [-5.08, -9.37, 40.65], [-6.6, -10.87, 38.8], [-8.12, -9.37, 36.96], [-5.04, -9.47, 34.08], [-6.5, -7.73, 32.39], [-8.08, -9.08, 30.44], [-8.12, -6.41, 53.68], [-9.64, -7.9, 51.83], [-11.16, -6.41, 49.99], [-8.11, -6.41, 47.21], [-9.66, -4.95, 45.36], [-11.18, -6.42, 43.51], [-8.14, -6.41, 40.65], [-9.65, -7.91, 38.8], [-11.17, -6.41, 36.96], [-8.13, -6.41, 34.22], [-9.6, -4.9, 32.36], [-11.39, -6.34, 30.73], [-11.18, -3.44, 53.68], [-12.7, -4.94, 51.83], [-2.0, -3.45, 49.99], [-11.17, -3.45, 47.21], [-12.71, -1.99, 45.36], [-2.02, -3.46, 43.51], [-11.19, -3.45, 40.65], [-12.7, -4.95, 38.8], [-2.01, -3.45, 36.96], [-11.21, -3.35, 34.08], [-12.55, -1.83, 32.14], [-1.99, -3.34, 30.36], [-2.02, -0.48, 53.68], [-3.54, -1.98, 51.83], [-5.05, -0.48, 49.99], [-2.01, -0.49, 47.21], [-9.66, -10.87, 45.36], [-5.07, -0.5, 43.51], [-2.03, -0.49, 40.65], [-3.54, -1.99, 38.8], [-5.06, -0.49, 36.96], [-2.01, -0.45, 33.93], [-9.61, -10.73, 32.1], [-4.98, -0.45, 30.26], [-11.18, -9.37, 53.68], [-12.7, -10.86, 51.83], [-14.21, -9.37, 49.99], [-11.17, -9.37, 47.21], [-12.71, -7.91, 45.36], [-14.23, -9.38, 43.51], [-11.19, -9.37, 40.65], [-12.7, -10.87, 38.8], [-14.22, -9.37, 36.96], [-11.17, -9.49, 34.11], [-12.87, -7.98, 32.47], [-14.1, -9.42, 30.38], [-14.23, -6.41, 53.68], [-15.75, -7.9, 51.83], [-5.05, -6.41, 49.99], [-14.22, -6.41, 47.21], [-3.55, -4.95, 45.36], [-5.07, -6.42, 43.51], [-14.24, -6.41, 40.65], [-15.76, -7.91, 38.8], [-5.06, -6.41, 36.96], [-14.25, -6.4, 34.3], [-3.25, -4.7, 32.43], [-4.7, -6.45, 30.7]], "largest_force_eV_per_A": 0.018}, "run_times": ["structure search with the learned potential PET-MAD and D3 (204 atoms): 189 s on 16 vCPUs (Intel Xeon).", "r²SCAN+rVV10 potentials and edges of a bulk crystal in our DFT code, 2 runs (6 to 12 atoms): 5 to 12 s each on 16 vCPUs (AMD EPYC, Intel Xeon).", "HSE06 band edges of a bulk crystal in our DFT code, 2 runs (6 to 12 atoms): 13 to 23 s each on 16 vCPUs (AMD EPYC, Intel Xeon).", "r²SCAN+rVV10 relaxation of a slab in our DFT code, 3 runs (96 to 204 atoms): 96 to 911 s each on 16 vCPUs (AMD EPYC).", "r²SCAN+rVV10 single point of a slab in our DFT code, 3 runs (96 to 204 atoms): 64 to 471 s each on 16 vCPUs (AMD EPYC, Intel Xeon)."]}